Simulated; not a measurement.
{"material": "P6₃/mmc PtSb(10-10) on Pna2₁ CdP₂(100)", "family": "metals on semiconductors and insulators", "design": {"substrate": "CdP2", "film": "PtSb", "fit": 1}, "method": "One abrupt interface between two stoichiometric slabs in vacuum, at 0 K, with the film strained to the substrate. Indices are on the axes of each space group's standard setting. Each crystal was relaxed beforehand in r²SCAN+rVV10 in VASP. The learned potential PET-MAD ranked its faces and endings, and with D3 chose the arrangement, and but for magnetic metals and some other magnets set the film's thinning and inner displacements and each slab's far face, which DFT holds as they are. r²SCAN+rVV10 in our DFT code (PAW, 480 eV, dipole correction) relaxed up to 6 Å on each side of the interface, and the same atoms of each slab alone, for up to three pairs of endings. The values are those of the pair with the highest work of separation less the cost of its two cuts, which is the potential's less what the bare slabs gain in DFT. Band edges are those of the unstrained bulk crystals in HSE06, plus any spin–orbit shift from r²SCAN in VASP, lined up by the atoms' potentials in each slab's middle, and followed to the interface along any field there.", "check_against_measurements": {"summary": "The barriers were compared with published measurements on 249 pairs, whatever face was measured and with a pair's two barriers related by its measured gap, and were 0.45 eV off for electrons and 0.53 for holes (root mean square), with the largest misses on wide gaps. Their differences between two substrates under one metal beat predicting none, though for electrons only narrowly without the gaps of over 5 eV, but those between two metals on one substrate didn't: they were 0.44 eV off against 0.38, though 70% of those measured at 0.2 eV or more had the right sign. The works were compared with those of 62 pairs, mostly from liquid drops on ceramics or glass and then raised by 28% (the median by which the solid metals' calculated surface energies exceed their liquids' measured surface tensions), and were 0.76 J/m² too high on average, most of all on nitrides, SiC and diamond, and their differences were worse than predicting none (1.04 against 0.54 J/m²). The dipole is unchecked. Where two metals' barriers were calculated to differ by 0.65 eV or more, the measured difference was typically a third of that, so a ranking of metals is the calculation's, and may not hold in real contacts. The 25 electron barriers that were calculated at 0.6 eV or less, with 1.5 eV or more for holes, were 0.5 eV too low on average. About a fifth of the library was added after this comparison: most of its magnets, ordered alloys and semimetals, every crystal of over 24 atoms, and those with Pr, Nd or a noble gas. Eleven electron barriers with those metals, seven of them Cr's, were then 0.77 eV off, or 0.43 without Cr on BN, which was 2.2 eV too low. Three more were stopped unfinished.", "properties": {"electron barrier": {"bar": "missed, with an error in a change of substrate of 0.63 eV, against a bar of 0.40 and 1.31 for predicting no change", "least_change_taken_as_resolved": "0.65 eV"}, "hole barrier": {"bar": "missed, with an error in a change of substrate of 0.80 eV, against a bar of 0.40 and 1.71 for predicting no change", "least_change_taken_as_resolved": "0.8 eV"}}, "failed": {"a barrier's change between two metals on one substrate": "an error of 0.44 eV, against a bar of 0.40 and 0.38 for predicting no change", "work of separation": "an error in a change of 1.04 J/m², against a bar of 0.45 and 0.54 for predicting no change"}}, "known_limit": "Against measurements of liquid metals on crystals with a gap, this method's works of separation did worse than predicting no change. They are those of ideal, clean faces, and can be many times the measured ones, above all on diamond, SiC and nitrides.", "warnings": ["Nothing tests how far the two crystals would react in time, or whether this interface could be grown. Other faces, endings or oxygen contents can give very different values."], "substrate": {"formula": "CdP2", "space_group": "Pna2_1", "lattice_lengths_A": [9.919, 5.402, 5.17], "face": "(100)", "cells_in_the_ending": 1, "outer_planes_before_relaxing": "Cd, P at 0.3 Å, P₂ at 1.5 Å, P at 2.7 Å", "on_the_relaxed_bare_face": "each element's outermost atom lies at a depth of 0.0 Å for P and 0.3 Å for Cd", "hse06_gap_eV": 2.12, "r2scan_rvv10_gap_without_spin_orbit_coupling_eV": 1.6, "spin_orbit_coupling_included": true, "bare_ionisation_energy_eV": 5.06, "bare_electron_affinity_eV": 2.94}, "film": {"formula": "PtSb", "space_group": "P6_3/mmc", "lattice_lengths_A": [4.16, 4.16, 5.52], "face": "(10-10)", "cells_in_the_ending": 1, "outer_planes_before_relaxing": "Sb, Pt₂ at 1.2 Å, Sb at 2.4 Å", "on_the_relaxed_bare_face": "each element's outermost atom lies at a depth of 0.0 Å for Sb and 1.2 Å for Pt", "note": "The lattice lengths are the unstrained crystal's, and the bare levels the strained film's.", "bare_work_function_eV": 4.62}, "fit": "5 cells of PtSb(10-10) on 4 of CdP₂(100), with [0001] along [010], in 111.7 Å² and 176 atoms; the film is strained by −0.6% and −2.1% in the plane and +1.5% along its normal", "values": {"electron_barrier_eV": 1.1, "hole_barrier_eV": 1.02, "work_of_separation_J_per_m2": 0.85, "shortest_distance_across_A": 2.57, "interface_dipole_eV": 0.57}, "standard_errors": {}, "definitions": {"electron_barrier_eV": "The substrate's conduction edge less the Fermi level.", "hole_barrier_eV": "The Fermi level less the substrate's valence edge.", "work_of_separation_J_per_m2": "The energy to part the interface into two relaxed slabs, with the film still strained.", "shortest_distance_across_A": "The shortest distance between an atom of the substrate and one of the film.", "interface_dipole_eV": "How far joining raises the film's levels against the substrate's, from where a common vacuum level puts them."}, "search": ["the learned potential PET-MAD, with D3's dispersion, relaxed 32 placings, and has a work of separation of 0.96 J/m² for this one", "CdP₂ ends, before relaxing and in one cell of its face, in Cd, P at 0.3 Å, P₂ at 1.5 Å, P at 2.7 Å", "PtSb ends, before relaxing and in one cell of its face, in Sb, Pt₂ at 1.2 Å, Sb at 2.4 Å"], "other_endings": [], "bonding": "shortest distance across 2.57 Å (Sb–P, the film's atom first); contacts within 1.17 times their covalent radii and 0.7 Å of both atoms' shortest: Sb–P 3.6 per nm² at 2.57–2.80 Å, Pt–Cd 6.3 per nm² at 2.74–3.10 Å, Sb–Cd 2.7 per nm² at 3.02–3.22 Å", "structure": {"cell_A": [[0.0, 5.402, 0.0], [-20.68, 0.0, 0.0], [0.0, 0.0, 46.08]], "symbols": "Cd P P P P Cd Cd P P P P Cd Cd P P P P Cd Cd P P P P Cd Cd P P P P Cd Cd P P P P Cd Cd P P P P Cd Cd P P P P Cd Cd P P P P Cd Cd P P P P Cd Cd P P P P Cd Cd P P P P Cd Cd P P P P Cd Cd P P P P Cd Cd P P P P Cd Cd P P P P Cd Sb Pt Pt Sb Sb Pt Pt Sb Sb Pt Pt Sb Sb Pt Pt Sb Sb Pt Pt Sb Sb Pt Pt Sb Sb Pt Pt Sb Sb Pt Pt Sb Sb Pt Pt Sb Sb Pt Pt Sb Sb Pt Pt Sb Sb Pt Pt Sb Sb Pt Pt Sb Sb Pt Pt Sb Sb Pt Pt Sb Sb Pt Pt Sb Sb Pt Pt Sb Sb Pt Pt Sb Sb Pt Pt Sb Sb Pt Pt Sb", "substrate_atoms": 96, "positions_from_the_learned_potential_A": [[-12.72, 0.64, 7.02], [-10.99, 2.5, 6.74], [-12.1, 3.84, 8.03], [-14.8, 1.5, 8.18], [-13.72, 3.02, 9.29], [-15.5, 4.85, 9.63], [-12.92, 2.16, 11.52], [-11.13, 0.32, 11.85], [-12.15, 4.18, 12.98], [-14.74, 1.23, 13.1], [-13.72, 5.08, 14.23], [-15.51, 3.24, 14.56], [-12.92, 0.54, 16.48], [-11.13, 2.38, 16.81], [-12.15, 3.93, 17.94], [-14.74, 1.48, 18.06], [-13.72, 3.02, 19.19], [-15.51, 4.86, 19.52], [-12.97, 2.18, 21.42], [-11.2, 0.36, 21.67], [-12.13, 4.19, 22.81], [-14.74, 1.28, 23.03], [-13.73, 5.03, 23.99], [-15.52, 3.21, 24.79], [-7.55, 0.64, 7.02], [-5.82, 2.5, 6.74], [-6.93, 3.84, 8.03], [-9.63, 1.5, 8.18], [-8.55, 3.02, 9.29], [-10.33, 4.85, 9.63], [-7.75, 2.16, 11.52], [-5.96, 0.32, 11.85], [-6.98, 4.18, 12.98], [-9.57, 1.23, 13.1], [-8.55, 5.08, 14.23], [-10.34, 3.24, 14.56], [-7.75, 0.54, 16.48], [-5.96, 2.38, 16.81], [-6.98, 3.93, 17.94], [-9.57, 1.48, 18.06], [-8.55, 3.02, 19.19], [-10.34, 4.86, 19.52], [-7.83, 2.19, 21.44], [-6.06, 0.35, 21.69], [-7.07, 4.23, 22.84], [-9.72, 1.33, 22.96], [-8.8, 5.02, 23.88], [-10.62, 3.23, 24.73], [-2.38, 0.64, 7.02], [-0.65, 2.5, 6.74], [-1.76, 3.84, 8.03], [-4.46, 1.5, 8.18], [-3.38, 3.02, 9.29], [-5.16, 4.85, 9.63], [-2.58, 2.16, 11.52], [-0.79, 0.32, 11.85], [-1.81, 4.18, 12.98], [-4.4, 1.23, 13.1], [-3.38, 5.08, 14.23], [-5.17, 3.24, 14.56], [-2.58, 0.54, 16.48], [-0.79, 2.38, 16.81], [-1.81, 3.93, 17.94], [-4.4, 1.48, 18.06], [-3.38, 3.02, 19.19], [-5.17, 4.86, 19.52], [-2.58, 2.2, 21.54], [-0.82, 0.25, 21.86], [-1.74, 4.14, 23.14], [-4.53, 1.23, 22.99], [-3.69, 4.89, 23.99], [-5.69, 3.16, 24.78], [-17.89, 0.64, 7.02], [-16.16, 2.5, 6.74], [-17.27, 3.84, 8.03], [-19.97, 1.5, 8.18], [-18.89, 3.02, 9.29], [-20.67, 4.85, 9.63], [-18.09, 2.16, 11.52], [-16.3, 0.32, 11.85], [-17.32, 4.18, 12.98], [-19.91, 1.23, 13.1], [-18.89, 5.08, 14.23], [-20.68, 3.24, 14.56], [-18.09, 0.54, 16.48], [-16.3, 2.38, 16.81], [-17.32, 3.93, 17.94], [-19.91, 1.48, 18.06], [-18.89, 3.02, 19.19], [-20.68, 4.86, 19.52], [-18.01, 2.1, 21.37], [-16.22, 0.28, 21.76], [-17.16, 4.06, 22.86], [-19.8, 1.17, 22.94], [-18.73, 5.02, 24.02], [-20.35, 3.11, 24.76], [-19.01, 3.42, 39.34], [-0.4, 2.07, 38.11], [-0.4, 4.77, 38.11], [-2.46, 0.72, 37.01], [-0.4, 3.42, 35.76], [-2.46, 2.07, 34.56], [-2.46, 4.78, 34.56], [-0.4, 0.72, 33.34], [-19.01, 3.42, 32.15], [-0.38, 2.06, 30.98], [-0.37, 4.76, 30.96], [-2.46, 0.71, 29.85], [-0.36, 3.35, 28.58], [-19.11, 2.06, 27.26], [-19.06, 4.75, 27.42], [-0.5, 0.62, 26.18], [-2.46, 3.42, 39.34], [-4.54, 2.07, 38.11], [-4.53, 4.77, 38.11], [-6.6, 0.72, 37.01], [-4.53, 3.42, 35.76], [-6.6, 2.07, 34.56], [-6.6, 4.78, 34.56], [-4.53, 0.72, 33.34], [-2.46, 3.42, 32.15], [-4.55, 2.06, 30.97], [-4.56, 4.76, 30.94], [-6.6, 0.72, 29.68], [-4.53, 3.35, 28.55], [-2.41, 2.02, 27.48], [-2.41, 4.7, 27.58], [-4.31, 0.62, 26.25], [-6.6, 3.42, 39.34], [-8.67, 2.07, 38.11], [-8.67, 4.77, 38.11], [-10.74, 0.72, 37.01], [-8.67, 3.42, 35.76], [-10.74, 2.07, 34.56], [-10.73, 4.78, 34.56], [-8.67, 0.72, 33.34], [-6.6, 3.42, 32.15], [-8.66, 2.08, 30.92], [-8.68, 4.78, 30.89], [-10.74, 0.74, 29.67], [-8.64, 3.42, 28.44], [-6.52, 2.02, 27.19], [-6.48, 4.68, 27.28], [-8.56, 0.61, 26.21], [-10.73, 3.42, 39.34], [-12.81, 2.07, 38.11], [-12.8, 4.77, 38.11], [-14.87, 0.72, 37.01], [-12.8, 3.42, 35.76], [-14.87, 2.07, 34.56], [-14.87, 4.78, 34.56], [-12.8, 0.72, 33.34], [-10.74, 3.42, 32.15], [-12.8, 2.08, 30.92], [-12.8, 4.78, 30.88], [-14.88, 0.72, 29.69], [-12.83, 3.45, 28.45], [-10.66, 2.03, 27.18], [-10.77, 4.71, 27.25], [-12.86, 0.7, 26.19], [-14.87, 3.42, 39.34], [-16.95, 2.07, 38.11], [-16.94, 4.77, 38.11], [-19.01, 0.72, 37.01], [-16.94, 3.42, 35.76], [-19.01, 2.07, 34.56], [-19.01, 4.78, 34.56], [-16.94, 0.72, 33.34], [-14.87, 3.42, 32.15], [-16.94, 2.07, 30.94], [-16.93, 4.76, 30.9], [-19.0, 0.72, 29.73], [-16.99, 3.36, 28.46], [-14.88, 2.07, 27.28], [-15.03, 4.76, 27.29], [-17.12, 0.76, 26.01]], "relaxed_positions_A": [[-12.72, 0.64, 7.02], [-10.99, 2.5, 6.74], [-12.1, 3.84, 8.03], [-14.8, 1.5, 8.18], [-13.72, 3.02, 9.29], [-15.5, 4.85, 9.63], [-12.92, 2.16, 11.52], [-11.13, 0.32, 11.85], [-12.15, 4.18, 12.98], [-14.74, 1.23, 13.1], [-13.72, 5.08, 14.23], [-15.51, 3.24, 14.56], [-12.92, 0.54, 16.48], [-11.13, 2.38, 16.81], [-12.15, 3.93, 17.94], [-14.74, 1.48, 18.06], [-13.72, 3.02, 19.19], [-15.51, 4.86, 19.52], [-12.99, 2.14, 21.42], [-11.21, 0.32, 21.69], [-12.14, 4.14, 22.83], [-14.76, 1.26, 23.05], [-13.73, 5.02, 24.01], [-15.5, 3.22, 24.83], [-7.55, 0.64, 7.02], [-5.82, 2.5, 6.74], [-6.93, 3.84, 8.03], [-9.63, 1.5, 8.18], [-8.55, 3.02, 9.29], [-10.33, 4.85, 9.63], [-7.75, 2.16, 11.52], [-5.96, 0.32, 11.85], [-6.98, 4.18, 12.98], [-9.57, 1.23, 13.1], [-8.55, 5.08, 14.23], [-10.34, 3.24, 14.56], [-7.75, 0.54, 16.48], [-5.96, 2.38, 16.81], [-6.98, 3.93, 17.94], [-9.57, 1.48, 18.06], [-8.55, 3.02, 19.19], [-10.34, 4.86, 19.52], [-7.87, 2.13, 21.44], [-6.08, 0.31, 21.71], [-7.09, 4.17, 22.85], [-9.74, 1.28, 22.99], [-8.8, 4.98, 23.93], [-10.63, 3.23, 24.78], [-2.38, 0.64, 7.02], [-0.65, 2.5, 6.74], [-1.76, 3.84, 8.03], [-4.46, 1.5, 8.18], [-3.38, 3.02, 9.29], [-5.16, 4.85, 9.63], [-2.58, 2.16, 11.52], [-0.79, 0.32, 11.85], [-1.81, 4.18, 12.98], [-4.4, 1.23, 13.1], [-3.38, 5.08, 14.23], [-5.17, 3.24, 14.56], [-2.58, 0.54, 16.48], [-0.79, 2.38, 16.81], [-1.81, 3.93, 17.94], [-4.4, 1.48, 18.06], [-3.38, 3.02, 19.19], [-5.17, 4.86, 19.52], [-2.6, 2.16, 21.54], [-0.84, 0.23, 21.86], [-1.75, 4.1, 23.13], [-4.55, 1.19, 23.01], [-3.67, 4.86, 24.01], [-5.68, 3.16, 24.8], [-17.89, 0.64, 7.02], [-16.16, 2.5, 6.74], [-17.27, 3.84, 8.03], [-19.97, 1.5, 8.18], [-18.89, 3.02, 9.29], [-20.67, 4.85, 9.63], [-18.09, 2.16, 11.52], [-16.3, 0.32, 11.85], [-17.32, 4.18, 12.98], [-19.91, 1.23, 13.1], [-18.89, 5.08, 14.23], [-20.68, 3.24, 14.56], [-18.09, 0.54, 16.48], [-16.3, 2.38, 16.81], [-17.32, 3.93, 17.94], [-19.91, 1.48, 18.06], [-18.89, 3.02, 19.19], [-20.68, 4.86, 19.52], [-18.03, 2.1, 21.39], [-16.24, 0.27, 21.77], [-17.17, 4.06, 22.88], [-19.84, 1.17, 22.95], [-18.73, 5.04, 24.03], [-20.32, 3.12, 24.78], [-19.02, 3.45, 39.4], [-0.41, 2.1, 38.16], [-0.41, 4.8, 38.16], [-2.47, 0.75, 37.07], [-0.41, 3.45, 35.81], [-2.47, 2.1, 34.62], [-2.47, 4.81, 34.61], [-0.41, 0.75, 33.4], [-19.02, 3.46, 32.21], [-0.39, 2.1, 31.04], [-0.37, 4.8, 31.0], [-2.47, 0.75, 29.88], [-0.38, 3.38, 28.63], [-19.14, 2.09, 27.28], [-19.05, 4.77, 27.49], [-0.51, 0.63, 26.24], [-2.47, 3.45, 39.4], [-4.55, 2.1, 38.16], [-4.54, 4.8, 38.16], [-6.61, 0.75, 37.07], [-4.54, 3.45, 35.81], [-6.61, 2.1, 34.62], [-6.61, 4.81, 34.61], [-4.54, 0.75, 33.4], [-2.47, 3.46, 32.21], [-4.55, 2.09, 31.02], [-4.57, 4.8, 30.98], [-6.61, 0.75, 29.71], [-4.55, 3.38, 28.61], [-2.43, 2.05, 27.49], [-2.45, 4.71, 27.64], [-4.32, 0.65, 26.27], [-6.61, 3.45, 39.4], [-8.68, 2.1, 38.16], [-8.68, 4.8, 38.16], [-10.75, 0.75, 37.07], [-8.68, 3.45, 35.81], [-10.75, 2.1, 34.62], [-10.74, 4.81, 34.61], [-8.68, 0.75, 33.4], [-6.61, 3.46, 32.21], [-8.67, 2.13, 30.94], [-8.7, 4.83, 30.94], [-10.75, 0.78, 29.7], [-8.65, 3.48, 28.5], [-6.52, 2.06, 27.23], [-6.51, 4.73, 27.34], [-8.56, 0.68, 26.24], [-10.74, 3.45, 39.4], [-12.82, 2.1, 38.16], [-12.81, 4.8, 38.16], [-14.88, 0.75, 37.07], [-12.81, 3.45, 35.81], [-14.88, 2.1, 34.62], [-14.88, 4.81, 34.61], [-12.81, 0.75, 33.4], [-10.75, 3.46, 32.21], [-12.82, 2.13, 30.97], [-12.81, 4.83, 30.93], [-14.89, 0.74, 29.71], [-12.84, 3.48, 28.5], [-10.64, 2.07, 27.26], [-10.8, 4.77, 27.32], [-12.85, 0.77, 26.18], [-14.88, 3.45, 39.4], [-16.96, 2.1, 38.16], [-16.95, 4.8, 38.16], [-19.02, 0.75, 37.07], [-16.95, 3.45, 35.81], [-19.02, 2.1, 34.62], [-19.02, 4.81, 34.61], [-16.95, 0.75, 33.4], [-14.88, 3.46, 32.21], [-16.95, 2.1, 31.0], [-16.94, 4.8, 30.93], [-19.0, 0.76, 29.77], [-16.99, 3.37, 28.52], [-14.88, 2.09, 27.32], [-15.04, 4.79, 27.34], [-17.16, 0.76, 26.06]], "largest_force_eV_per_A": 0.017}, "run_times": ["structure search with the learned potential PET-MAD and D3 (176 atoms): 323 s on 16 vCPUs (AMD EPYC).", "r²SCAN+rVV10 potentials and edges of a bulk crystal in our DFT code (12 atoms): 7 s on 16 vCPUs (AMD EPYC).", "HSE06 band edges of a bulk crystal in our DFT code (12 atoms): 13 s on 16 vCPUs (AMD EPYC).", "r²SCAN+rVV10 relaxation of a slab in our DFT code, 3 runs (80 to 176 atoms): 92 to 1,732 s each on 16 vCPUs (AMD EPYC, Intel Xeon).", "r²SCAN+rVV10 single point of a slab in our DFT code, 3 runs (80 to 176 atoms): 97 to 842 s each on 16 vCPUs (Intel Xeon)."]}